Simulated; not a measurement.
{"series": "Diffusion of Zr along the Σ3 (111)[1-10] symmetric tilt boundary of metals", "what_changes": "the host", "about": "These values are gathered from the members' own records, and the series may have further members that aren't given here. A pair of members is compared in the methods that have both. The methods disagree on it if two put it in opposite orders, each by more than any stated margin, and it's otherwise too close to tell if one is within that margin. Signs are counted likewise. A percentage is null where the mean size is within the margin. Agreement between methods doesn't show that they're right.", "quantities": [{"quantity": "activation energy in the easiest direction, in eV", "methods_and_checks": ["r²SCAN forms and saddles in the DFT code, from a learned potential's search, with the other methods as single points on those structures, scaled to their own lattices. They're at 0 K, with one defect in a small periodic cell. Each activation energy counts from the lowest state in its own cell, so a boundary that binds the mover can have a higher one than the crystal and still carry more. H, B, C, N and O were made to travel only as interstitials. This sort missed its lab check, of activation energies in metals. Differences between guests in one metal were off by 0.41 eV, or 148% of their measured size. Differences between metals' self-diffusion were off by 0.50 eV, or 54% of their measured size. Most guests' measurements are of the triple product, which includes segregation, and were compared with the route's top over the guest in the perfect crystal. The median of three of our higher-energy boundaries stood for a polycrystal. Each was taken in its easiest direction, though a real polycrystal needs the harder ones too."], "members": [{"member": "Al (fcc)", "r²SCAN": 1.91, "PBEsol": 1.95, "RPBE": 1.77}, {"member": "Cu (fcc)", "r²SCAN": 1.5, "PBEsol": 1.62, "RPBE": 1.33}, {"member": "Mo (bcc)", "r²SCAN": 3.03, "PBEsol": 2.83, "RPBE": 2.72}], "agreement": {"margin": 0.05, "all methods": {"on_each_member's_sign": {"agree": 3, "disagree": 0}, "on_each_pair's_order": {"agree": 3, "disagree": 0}}, "PBEsol against r²SCAN": {"on_each_member's_sign": {"agree": 3, "disagree": 0}, "on_each_pair's_order": {"agree": 3, "disagree": 0}, "mean_difference": -0.0133, "mean_absolute_difference_as_percent_of_the_mean_size": 5.6, "mean_absolute_difference_in_changes_between_members_as_percent_of_their_mean_size": 20.9}, "RPBE against r²SCAN": {"on_each_member's_sign": {"agree": 3, "disagree": 0}, "on_each_pair's_order": {"agree": 3, "disagree": 0}, "mean_difference": -0.207, "mean_absolute_difference_as_percent_of_the_mean_size": 9.6, "mean_absolute_difference_in_changes_between_members_as_percent_of_their_mean_size": 11.1}}}, {"quantity": "segregation energy of the lowest state, in eV (negative where it's bound)", "methods_and_checks": [{"for": ["Al (fcc)"], "about": "r²SCAN forms and saddles in the DFT code, from a learned potential's search, with the other methods as single points on those structures, scaled to their own lattices. They're at 0 K, with one defect in a small periodic cell. Each activation energy counts from the lowest state in its own cell, so a boundary that binds the mover can have a higher one than the crystal and still carry more. H, B, C, N and O were made to travel only as interstitials. This sort missed its lab check, of activation energies in metals. Differences between guests in one metal were off by 0.41 eV, or 148% of their measured size. Differences between metals' self-diffusion were off by 0.50 eV, or 54% of their measured size. Most guests' measurements are of the triple product, which includes segregation, and were compared with the route's top over the guest in the perfect crystal. The median of three of our higher-energy boundaries stood for a polycrystal. Each was taken in its easiest direction, though a real polycrystal needs the harder ones too. The perfect crystal's energy, from which a segregation energy counts, is corrected to a cell of 256 sites, by r²SCAN's change there, in every method. Ti in Al still feels its images in these cells. "}, {"for": ["Cu (fcc)", "Mo (bcc)"], "about": "r²SCAN forms and saddles in the DFT code, from a learned potential's search, with the other methods as single points on those structures, scaled to their own lattices. They're at 0 K, with one defect in a small periodic cell. Each activation energy counts from the lowest state in its own cell, so a boundary that binds the mover can have a higher one than the crystal and still carry more. H, B, C, N and O were made to travel only as interstitials. This sort missed its lab check, of activation energies in metals. Differences between guests in one metal were off by 0.41 eV, or 148% of their measured size. Differences between metals' self-diffusion were off by 0.50 eV, or 54% of their measured size. Most guests' measurements are of the triple product, which includes segregation, and were compared with the route's top over the guest in the perfect crystal. The median of three of our higher-energy boundaries stood for a polycrystal. Each was taken in its easiest direction, though a real polycrystal needs the harder ones too."}], "members": [{"member": "Al (fcc)", "r²SCAN": -0.1, "PBEsol": -0.11, "RPBE": -0.1}, {"member": "Cu (fcc)", "r²SCAN": 0.05, "PBEsol": 0.04, "RPBE": 0.03}, {"member": "Mo (bcc)", "r²SCAN": -0.58, "PBEsol": -0.5, "RPBE": -0.49}], "agreement": {"margin": 0.05, "all methods": {"on_each_member's_sign": {"agree": 2, "disagree": 0, "too_close_to_tell": 1}, "on_each_pair's_order": {"agree": 3, "disagree": 0}}, "PBEsol against r²SCAN": {"on_each_member's_sign": {"agree": 2, "disagree": 0, "too_close_to_tell": 1}, "on_each_pair's_order": {"agree": 3, "disagree": 0}, "mean_absolute_difference_as_percent_of_the_mean_size": 13.7, "mean_absolute_difference_in_changes_between_members_as_percent_of_their_mean_size": 14.3}, "RPBE against r²SCAN": {"on_each_member's_sign": {"agree": 2, "disagree": 0, "too_close_to_tell": 1}, "on_each_pair's_order": {"agree": 3, "disagree": 0}, "mean_difference": 0.0233, "mean_absolute_difference_as_percent_of_the_mean_size": 15.1, "mean_absolute_difference_in_changes_between_members_as_percent_of_their_mean_size": 17.5}}}, {"quantity": "activation energy in the easiest direction less the perfect crystal's, in eV", "methods_and_checks": ["r²SCAN forms and saddles in the DFT code, from a learned potential's search, with the other methods as single points on those structures, scaled to their own lattices. They're at 0 K, with one defect in a small periodic cell. Each activation energy counts from the lowest state in its own cell, so a boundary that binds the mover can have a higher one than the crystal and still carry more. H, B, C, N and O were made to travel only as interstitials. This sort missed its lab check, of activation energies in metals. Differences between guests in one metal were off by 0.41 eV, or 148% of their measured size. Differences between metals' self-diffusion were off by 0.50 eV, or 54% of their measured size. Most guests' measurements are of the triple product, which includes segregation, and were compared with the route's top over the guest in the perfect crystal. The median of three of our higher-energy boundaries stood for a polycrystal. Each was taken in its easiest direction, though a real polycrystal needs the harder ones too."], "members": [{"member": "Al (fcc)", "r²SCAN": 0.0, "PBEsol": 0.0, "RPBE": 0.0}, {"member": "Cu (fcc)", "r²SCAN": -0.06, "PBEsol": -0.05, "RPBE": -0.05}, {"member": "Mo (bcc)", "r²SCAN": -1.3, "PBEsol": -1.35, "RPBE": -1.17}], "agreement": {"margin": 0.05, "all methods": {"on_each_member's_sign": {"agree": 1, "disagree": 0, "too_close_to_tell": 2}, "on_each_pair's_order": {"agree": 2, "disagree": 0, "too_close_to_tell": 1}}, "PBEsol against r²SCAN": {"on_each_member's_sign": {"agree": 1, "disagree": 0, "too_close_to_tell": 2}, "on_each_pair's_order": {"agree": 2, "disagree": 0, "too_close_to_tell": 1}, "mean_difference": -0.0133, "mean_absolute_difference_as_percent_of_the_mean_size": 4.4, "mean_absolute_difference_in_changes_between_members_as_percent_of_their_mean_size": 4.6}, "RPBE against r²SCAN": {"on_each_member's_sign": {"agree": 1, "disagree": 0, "too_close_to_tell": 2}, "on_each_pair's_order": {"agree": 2, "disagree": 0, "too_close_to_tell": 1}, "mean_difference": 0.0467, "mean_absolute_difference_as_percent_of_the_mean_size": 10.3, "mean_absolute_difference_in_changes_between_members_as_percent_of_their_mean_size": 10.0}}}, {"quantity": "activation energy of that mover's dilute flux in the easiest direction less the perfect crystal's, in eV (with the segregation energy counted)", "methods_and_checks": [{"for": ["Al (fcc)"], "about": "r²SCAN forms and saddles in the DFT code, from a learned potential's search, with the other methods as single points on those structures, scaled to their own lattices. They're at 0 K, with one defect in a small periodic cell. Each activation energy counts from the lowest state in its own cell, so a boundary that binds the mover can have a higher one than the crystal and still carry more. H, B, C, N and O were made to travel only as interstitials. This sort missed its lab check, of activation energies in metals. Differences between guests in one metal were off by 0.41 eV, or 148% of their measured size. Differences between metals' self-diffusion were off by 0.50 eV, or 54% of their measured size. Most guests' measurements are of the triple product, which includes segregation, and were compared with the route's top over the guest in the perfect crystal. The median of three of our higher-energy boundaries stood for a polycrystal. Each was taken in its easiest direction, though a real polycrystal needs the harder ones too. The perfect crystal's energy, from which a segregation energy counts, is corrected to a cell of 256 sites, by r²SCAN's change there, in every method. Ti in Al still feels its images in these cells. "}, {"for": ["Cu (fcc)", "Mo (bcc)"], "about": "r²SCAN forms and saddles in the DFT code, from a learned potential's search, with the other methods as single points on those structures, scaled to their own lattices. They're at 0 K, with one defect in a small periodic cell. Each activation energy counts from the lowest state in its own cell, so a boundary that binds the mover can have a higher one than the crystal and still carry more. H, B, C, N and O were made to travel only as interstitials. This sort missed its lab check, of activation energies in metals. Differences between guests in one metal were off by 0.41 eV, or 148% of their measured size. Differences between metals' self-diffusion were off by 0.50 eV, or 54% of their measured size. Most guests' measurements are of the triple product, which includes segregation, and were compared with the route's top over the guest in the perfect crystal. The median of three of our higher-energy boundaries stood for a polycrystal. Each was taken in its easiest direction, though a real polycrystal needs the harder ones too."}], "members": [{"member": "Al (fcc)", "r²SCAN": -0.1, "PBEsol": -0.11, "RPBE": -0.1}, {"member": "Cu (fcc)", "PBEsol": 0.0}, {"member": "Mo (bcc)", "r²SCAN": -1.88, "PBEsol": -1.84, "RPBE": -1.66}]}]}